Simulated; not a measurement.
{"title": "Ordered monolayers of R–SiMe₂(NMe₂) (R = pentafluorophenyl) on 4H-SiC(0001), with one OH on each top Si atom", "method": "Plane-wave PAW DFT in VASP 6.6.1, at 0 K with no vibrations. rev-vdW-DF2 relaxed the structures, and r²SCAN+rVV10, optB88-vdW and BEEF-vdW are single points on those. The three vdW-DFs use VASP's recommended PAW datasets at 500 eV, and r²SCAN+rVV10 harder ones at 600 eV. The single points have real-space projectors, a dipole correction and on a metal a finer mesh of k-points than the relaxations. Smearing is Gaussian, of 0.15 eV on a metal and otherwise 0.03, and energies are extrapolated to none. At each density, rigid molecules with extended chains were packed from random starts, the learned potential PET-MAD-S with D3 relaxed and varied the best of those, and DFT relaxed the lowest few. The free molecule is the lowest of up to four conformers, with its chain extended.", "known_errors": "This kind of calculation missed our marks against measured monolayers, each of which was compared at its measured density, or else at the one with the lowest energy per molecule. For 33 layers the change of work function was off by 0.5 to 0.6 eV (69 to 87%, by the functional), mostly too negative, which is about as poor as guessing one value. Only 8 of those were measured from a clean face, and there rev-vdW-DF2 was off by 0.4 eV (56%). The tilts of 22 were off by 23° (109%), mostly too large. The thicknesses of 13 were off by 18%, and the densities of 18 by 19%, both mostly too small. The energies are unchecked. A second, harder search of 55 random layers found a packing over 0.1 eV lower for 3 of them, by up to 0.3 eV (16%). It moved their changes of work function, which depend strongly on the packing, by about 0.14 eV (12%) on average, and by up to 1.6 eV. Finer k-points moved 16 layers' energies by at most 0.02 eV (0.3% on average). The layer is a perfect crystal with at most three molecules in its cell, on a flat face. So small a cell can space the heads unevenly, which overstates a layer's crowding. A real layer has disordered chains, domains and pinholes, and may rebuild the face, as thiolates do on Cu, Ag and Au by binding adatoms. The search started from the stated form of the head, with acidic protons free to move, so another form may be lower. No barrier to forming the layer, or to its falling apart, was calculated. The energies leave out the entropy that a gas loses on binding, and any solvent, so they don't by themselves say which density forms. ", "face": {"name": "4H-SiC(0001), with one OH on each top Si atom", "made": "The slab was cut from the bulk crystal, with 4 bilayers and an H-capped back. The lowest bilayer and its H are held. The best arrangements from annealing with the learned potential PET-MAD-S were at most 0.01 eV lower in DFT. It keeps the lattice constants of r²SCAN+rVV10, and was relaxed again in each layer's own cell.", "reference": "In some cells the clean face takes another form, which in rev-vdW-DF2 lowers its energy by 0.17 eV per nm², and changes its work function by +0.25 eV. The energies and changes of work function all count from that form, whose gain per area and vacuum level are from runs in one such cell.", "caveat": "The full, ordered layer is an idealised ending. It ends on a hexagonally stacked bilayer, which is one of this polytype's two sorts of terrace."}, "molecule": {"formula": "C₁₀H₁₂F₅NSi", "smiles": "CN(C)[Si](C)(C)c1c(F)c(F)c(F)c(F)c1F", "R": "pentafluorophenyl"}, "equation": "O–H* + R–SiMe₂(NMe₂) → O–SiMe₂R* + HNMe₂", "notation": "* marks what is on the face, and a negative energy is downhill from the clean face and the gas. A tilt is from the face's normal, and the thickness runs from the clean face's highest atom to each molecule's highest, both other than H, and is averaged over the cell's molecules. The change of work function is that of the vacuum level over the face, against that under the slab. It leaves out band bending.", "layers": [{"molecules_per_nm²": 3.05, "area_per_molecule_Å²": 32.8, "molecules_in_the_cell": 2, "k_points": "2×3", "energy_of_the_equation_per_molecule_eV": {"rev-vdW-DF2": 0.43, "r²SCAN+rVV10": 0.26, "optB88-vdW": 0.11, "BEEF-vdW": 0.88}, "energy_per_area_in_rev-vdW-DF2_eV_per_nm²": 1.3, "change_of_work_function_eV": {"rev-vdW-DF2": 1.01, "r²SCAN+rVV10": 1.02, "optB88-vdW": 1.03, "BEEF-vdW": 1.07}, "tilt_of_each_tail_degrees": [27, 26], "thickness_Å": 6.9, "each_molecule's_bonds_to_the_face_Å": ["Si–O 1.69", "Si–O 1.69"], "packings_relaxed_with_the_potential": 80, "DFT's_other_packings_above_it_eV_per_molecule": [0.04, 0.12]}, {"molecules_per_nm²": 2.44, "area_per_molecule_Å²": 40.9, "molecules_in_the_cell": 1, "k_points": "2×3", "energy_of_the_equation_per_molecule_eV": {"rev-vdW-DF2": 0.34, "r²SCAN+rVV10": 0.18, "optB88-vdW": 0.04, "BEEF-vdW": 0.67}, "energy_per_area_in_rev-vdW-DF2_eV_per_nm²": 0.8, "change_of_work_function_eV": {"rev-vdW-DF2": 0.54, "r²SCAN+rVV10": 0.55, "optB88-vdW": 0.55, "BEEF-vdW": 0.57}, "tilt_of_each_tail_degrees": [48], "thickness_Å": 6.1, "each_molecule's_bonds_to_the_face_Å": ["Si–O 1.68"], "packings_relaxed_with_the_potential": 80, "DFT's_other_packings_above_it_eV_per_molecule": [0.02, 0.11]}, {"molecules_per_nm²": 2.04, "area_per_molecule_Å²": 49.1, "molecules_in_the_cell": 1, "k_points": "2×3", "energy_of_the_equation_per_molecule_eV": {"rev-vdW-DF2": -0.14, "r²SCAN+rVV10": -0.35, "optB88-vdW": -0.48, "BEEF-vdW": 0.12}, "energy_per_area_in_rev-vdW-DF2_eV_per_nm²": -0.3, "change_of_work_function_eV": {"rev-vdW-DF2": 0.49, "r²SCAN+rVV10": 0.51, "optB88-vdW": 0.51, "BEEF-vdW": 0.52}, "tilt_of_each_tail_degrees": [60], "thickness_Å": 5.2, "each_molecule's_bonds_to_the_face_Å": ["Si–O 1.68"], "packings_relaxed_with_the_potential": 80, "DFT's_other_packings_above_it_eV_per_molecule": [0.01, 0.03]}], "between_the_densities": {"molecules_per_nm²_with_the_lowest_energy_per_molecule": {"rev-vdW-DF2": 2.04, "r²SCAN+rVV10": 2.04, "optB88-vdW": 2.04, "BEEF-vdW": 2.04}, "one_density_is_within_0.05_eV_of_the_lowest_in_every_method": true, "energy_of_each_added_molecule_eV": {"from 2.04 to 2.44 per nm²": {"rev-vdW-DF2": 2.7, "r²SCAN+rVV10": 2.9, "optB88-vdW": 2.6, "BEEF-vdW": 3.4}, "from 2.44 to 3.05 per nm²": {"rev-vdW-DF2": 0.8, "r²SCAN+rVV10": 0.5, "optB88-vdW": 0.4, "BEEF-vdW": 1.8}}, "note": "An added molecule's energy is a small difference between two layers, which magnifies their errors several times."}, "structure_of_one_layer": {"molecules_per_nm²": 2.04, "cell_Å": [[-5.326, 6.15, 0.0], [-5.326, -3.075, 0.0], [0.0, 0.0, 42.0]], "atoms_Å": ["C -5.33 3.07 2.10 held", "H -5.33 3.08 1.00 held", "Si -4.44 4.61 2.73 held", "C -4.44 4.61 4.63", "Si -5.32 3.08 5.26", "C -5.32 3.08 7.15", "Si -3.56 3.07 7.81", "C -3.55 3.07 9.73", "Si -5.31 3.09 10.43", "O -5.30 3.13 12.09", "C -2.66 -1.54 2.10 held", "H -2.66 -1.54 1.00 held", "Si -1.78 0.00 2.73 held", "C -1.78 -0.00 4.63", "Si -2.66 -1.54 5.26", "C -2.66 -1.55 7.15", "Si -6.21 4.60 7.81", "C -6.22 4.60 9.73", "Si -8.00 4.60 10.31", "O -8.09 4.65 11.98", "H -2.86 -2.37 12.40", "C -5.33 -0.00 2.10 held", "H -5.33 0.00 1.00 held", "Si -4.44 1.54 2.73 held", "C -4.44 1.54 4.62", "Si -5.33 0.00 5.25", "C -5.33 0.01 7.14", "Si -3.55 -0.01 7.77", "C -3.55 -0.02 9.65", "Si -5.32 -0.00 10.26", "O -5.32 0.04 11.94", "H -5.10 -0.85 12.32", "C -7.99 1.54 2.10 held", "H -7.99 1.54 1.00 held", "Si -7.10 3.07 2.73 held", "C -7.10 3.07 4.63", "Si -7.99 1.54 5.27", "C -7.98 1.53 7.17", "Si -6.20 1.55 7.80", "C -6.19 1.56 9.71", "Si -7.97 1.54 10.30", "O -7.91 1.63 11.95", "H -7.15 1.15 12.34", "C 0.00 -0.00 2.10 held", "H 0.00 0.00 1.00 held", "Si -4.44 -1.54 2.73 held", "C -4.44 -1.54 4.63", "Si -0.00 -0.00 5.26", "C -0.00 -0.01 7.15", "Si -8.88 3.07 7.80", "C -8.89 3.06 9.70", "Si -10.67 3.09 10.29", "O -10.73 3.26 11.94", "H -1.01 0.33 12.24", "C -2.66 1.54 2.10 held", "H -2.66 1.54 1.00 held", "Si -7.10 0.00 2.73 held", "C -7.10 0.00 4.62", "Si -2.67 1.54 5.25", "C -2.67 1.54 7.14", "Si -6.22 -1.53 7.76", "C -6.22 -1.52 9.64", "Si -2.66 1.51 10.27", "O -2.56 1.36 11.93", "H -3.33 0.89 12.32", "Si -5.19 3.05 13.76", "C -6.22 1.70 14.51", "C -3.49 2.63 14.40", "C -5.74 4.67 14.69", "C -6.79 4.76 15.61", "F -7.57 3.68 15.90", "C -7.10 5.91 16.33", "F -8.12 5.92 17.22", "C -6.34 7.07 16.14", "F -6.63 8.19 16.83", "C -5.27 7.03 15.26", "F -4.52 8.13 15.05", "C -4.97 5.83 14.62", "F -3.81 5.81 13.91", "H -7.30 1.81 14.42", "H -5.98 1.68 15.58", "H -5.90 0.73 14.10", "H -3.43 1.53 14.51", "H -2.65 2.94 13.78", "H -3.37 3.06 15.41"]}, "run_times": ["rev-vdW-DF2 relaxation of a molecule in VASP, with the learned potential PET-MAD-S choosing the steps, 2 runs (29 atoms): 878 to 1,075 s each on 32 vCPUs (AMD EPYC).", "single points of a molecule in VASP, in rev-vdW-DF2, optB88-vdW, BEEF-vdW (29 atoms): 715 s on 32 vCPUs (Intel Xeon).", "single points of a molecule in VASP, in r²SCAN+rVV10 (29 atoms): 631 s on 32 vCPUs (AMD EPYC).", "rev-vdW-DF2 relaxation of a molecule in VASP, with the learned potential PET-MAD-S choosing the steps (10 atoms): 458 s on 8 vCPUs (AMD EPYC).", "single points of a molecule in VASP, in rev-vdW-DF2, optB88-vdW, BEEF-vdW (10 atoms): 708 s on 8 vCPUs (AMD EPYC).", "single points of a molecule in VASP, in r²SCAN+rVV10 (10 atoms): 599 s on 8 vCPUs (AMD EPYC).", "search over packings with the learned potential PET-MAD-S and D3 (126 atoms): 772 s on 32 vCPUs (AMD EPYC).", "rev-vdW-DF2 relaxation in VASP, with the learned potential PET-MAD-S choosing the steps, 17 runs (55 to 126 atoms): 186 to 983 s each on 32 vCPUs (AMD EPYC, Intel Xeon).", "single points in VASP, in rev-vdW-DF2, optB88-vdW, BEEF-vdW, 6 runs (55 to 126 atoms): 219 to 897 s each on 32 vCPUs (AMD EPYC, Intel Xeon).", "single points in VASP, in r²SCAN+rVV10, 6 runs (55 to 126 atoms): 235 to 850 s each on 32 vCPUs (AMD EPYC).", "single points in VASP, in rev-vdW-DF2, with spin, 3 runs (74 to 126 atoms): 192 to 522 s each on 32 vCPUs (AMD EPYC, Intel Xeon).", "search over packings with the learned potential PET-MAD-S and D3, 2 runs (74 to 85 atoms): 380 to 547 s each on 16 vCPUs (AMD EPYC, Intel Xeon)."]}